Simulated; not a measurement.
{"material": "Fm-3m HfO₂(110) on R-3m CuGaO₂(01-12)", "family": "junctions of semiconductors and insulators", "design": {"substrate": "CuGaO2", "film": "HfO2 Fm-3m", "fit": 1}, "method": "One abrupt interface between two stoichiometric slabs in vacuum, at 0 K, with the film strained to the substrate. Indices are on the axes of each space group's standard setting. Each crystal was relaxed beforehand in r²SCAN+rVV10 in VASP. The learned potential PET-MAD ranked its faces and endings, and with D3 chose the arrangement, and but for magnetic metals and some other magnets set the film's thinning and inner displacements and each slab's far face, which DFT holds as they are. r²SCAN+rVV10 in our DFT code (PAW, 480 eV, dipole correction) relaxed up to 6 Å on each side of the interface, and the same atoms of each slab alone, for up to three pairs of endings. The values are those of the pair with the highest work of separation less the cost of its two cuts, which is the potential's less what the bare slabs gain in DFT. Band edges are those of the unstrained bulk crystals in HSE06, plus any spin–orbit shift from r²SCAN in VASP, lined up by the atoms' potentials in each slab's middle, and followed to the interface along any field there.", "check_against_measurements": {"summary": "The valence offsets were compared with published measurements on 103 pairs, whatever face was measured, and the conduction offsets on 40, many of them derived from measured gaps. They were 0.91 and 0.93 eV off (root mean square). Half of the valence offsets were within 0.38 eV, but 19 missed by over 1 eV, and the worst by 3.9 eV. Sorted afterwards, those with a face that is said to be made neutral by a partly filled plane, or with a warning of a field, did no better than predicting no change, and those with a gap of over 6 eV were about 1.2 eV off. The work and the dipole are unchecked. About a fifth of the library was added after this comparison: most of its magnets, ordered alloys and semimetals, every crystal of over 24 atoms, and those with Pr, Nd or a noble gas.", "properties": {"valence offset": {"bar": "missed, with a mean error in a change of 0.92 eV, against a bar of 0.35 and 1.76 for predicting no change", "least_change_taken_as_resolved": "0.95 eV"}, "conduction offset": {"bar": "missed, with a mean error in a change of 0.70 eV, against a bar of 0.35 and 1.42 for predicting no change", "least_change_taken_as_resolved": "0.95 eV"}}}, "known_limit": "Our DFT code often warns that a k-mesh, which is shifted off Γ, lacks the crystal's symmetry. For 107 bulk crystals with that warning, the HSE06 gaps were within 0.1 eV of VASP's. Its effect on the slabs is untested.", "warnings": ["Nothing tests how far the two crystals would react in time, or whether this interface could be grown. Other faces, endings or oxygen contents can give very different values."], "caution": "Some of these results are doubtful; see the notes after them.", "substrate": {"formula": "CuGaO2", "space_group": "R-3m", "lattice_lengths_A": [2.96, 2.96, 17.18], "face": "(01-12)", "cells_in_the_ending": 1, "outer_planes_before_relaxing": "O, CuGa at 0.5 Å, O at 1.1 Å, O at 2.5 Å", "on_the_relaxed_bare_face": "each element's outermost atom lies at a depth of 0.0 Å for O, 0.6 Å for Cu and 0.6 Å for Ga", "hse06_gap_eV": 2.44, "r2scan_rvv10_gap_without_spin_orbit_coupling_eV": 1.27, "spin_orbit_coupling_included": true, "bare_ionisation_energy_eV": 5.92, "bare_electron_affinity_eV": 3.48}, "film": {"formula": "HfO2", "space_group": "Fm-3m", "lattice_lengths_A": [5.038, 5.038, 5.038], "face": "(110)", "cells_in_the_ending": 1, "outer_planes_before_relaxing": "HfO₂, HfO₂ at 1.8 Å", "on_the_relaxed_bare_face": "each element's outermost atom lies at a depth of 0.0 Å for O and 0.3 Å for Hf", "note": "The lattice lengths are the unstrained crystal's, and the bare levels the strained film's.", "hse06_gap_eV": 5.43, "r2scan_rvv10_gap_without_spin_orbit_coupling_eV": 4.29, "spin_orbit_coupling_included": true, "bare_ionisation_energy_eV": 6.33, "bare_electron_affinity_eV": 0.89}, "fit": "3 cells of HfO₂(110) on 3 of CuGaO₂(01-12), with [1-1-2] along [01-1-1], in 53.1 Å² and 207 atoms; the film is strained by +1.8% and −3.1% in the plane and +0.6% along its normal", "values": {"valence_offset_eV": -2.06, "conduction_offset_eV": 0.93, "work_of_separation_J_per_m2": 1.33, "shortest_distance_across_A": 1.85, "interface_dipole_eV": -1.65, "alignment": "straddling (type I), with the lower conduction edge in CuGaO₂ and the higher valence edge in CuGaO₂"}, "standard_errors": {}, "definitions": {"valence_offset_eV": "The film's valence edge less the substrate's.", "conduction_offset_eV": "The film's conduction edge less the substrate's.", "work_of_separation_J_per_m2": "The energy to part the interface into two relaxed slabs, with the film still strained.", "shortest_distance_across_A": "The shortest distance between an atom of the substrate and one of the film.", "interface_dipole_eV": "How far joining raises the film's levels against the substrate's, from where a common vacuum level puts them."}, "search": ["the learned potential PET-MAD, with D3's dispersion, relaxed 32 placings, and has a work of separation of 1.42 J/m² for this one", "CuGaO₂ ends, before relaxing and in one cell of its face, in O, CuGa at 0.5 Å, O at 1.1 Å, O at 2.5 Å", "HfO₂ ends, before relaxing and in one cell of its face, in HfO₂, HfO₂ at 1.8 Å"], "other_endings": [], "bonding": "shortest distance across 1.85 Å (O–Ga, the film's atom first); contacts within 1.17 times their covalent radii and 0.7 Å of both atoms' shortest: O–Ga 3.8 per nm² at 1.85–2.02 Å, Hf–O 3.8 per nm² at 2.11–2.34 Å, Hf–Cu 1.9 per nm² at 3.13 Å", "structure": {"cell_A": [[0.0, 5.976, 0.0], [-8.88, 0.0, 0.0], [0.0, 0.0, 56.0]], "symbols": "O Cu Ga O O Cu Ga O O Cu Ga O O Cu Ga O O Cu Ga O O Cu Ga O O Cu Ga O O Cu Ga O O Cu Ga O O Cu Ga O O Cu Ga O O Cu Ga O O Cu Ga O O Cu Ga O O Cu Ga O O Cu Ga O O Cu Ga O O Cu Ga O O Cu Ga O O Cu Ga O O Cu Ga O O Cu Ga O O Cu Ga O O Cu Ga O O Cu Ga O O Cu Ga O O Cu Ga O Hf O O Hf O O Hf O O Hf O O Hf O O Hf O O Hf O O Hf O O Hf O O Hf O O Hf O O Hf O O Hf O O Hf O O Hf O O Hf O O Hf O O Hf O O Hf O O Hf O O Hf O O Hf O O Hf O O Hf O O Hf O O Hf O O Hf O O Hf O O Hf O O Hf O O Hf O O Hf O O Hf O O", "substrate_atoms": 108, "positions_from_the_learned_potential_A": [[-5.92, 1.85, 7.59], [-5.92, 0.08, 8.16], [-4.44, 2.86, 8.18], [-2.96, 4.23, 8.55], [-4.44, 2.61, 10.1], [-4.44, 0.84, 10.6], [-5.92, 3.85, 10.53], [-4.44, 5.04, 11.07], [-5.92, 3.35, 12.47], [-5.92, 1.58, 13.0], [-4.44, 4.57, 13.0], [-2.96, 5.78, 13.53], [-4.44, 4.09, 14.93], [-4.44, 2.31, 15.45], [-5.92, 5.3, 15.45], [-4.44, 0.54, 15.98], [-5.92, 4.82, 17.38], [-5.92, 3.04, 17.91], [-4.44, 0.06, 17.91], [-2.96, 1.27, 18.44], [-4.44, 5.55, 19.84], [-4.44, 3.78, 20.37], [-5.92, 0.79, 20.37], [-4.44, 2.0, 20.9], [-5.92, 0.31, 22.29], [-5.92, 4.51, 22.82], [-4.44, 1.52, 22.82], [-2.97, 2.73, 23.36], [-4.45, 1.04, 24.76], [-4.41, 5.25, 25.35], [-5.9, 2.29, 25.25], [-4.44, 3.46, 25.87], [-6.04, 1.89, 27.16], [-6.05, 0.09, 27.67], [-4.44, 2.87, 27.8], [-2.97, 4.02, 28.37], [-2.96, 1.85, 7.59], [-2.96, 0.08, 8.16], [-1.48, 2.86, 8.18], [-8.88, 4.23, 8.55], [-1.48, 2.61, 10.1], [-1.48, 0.84, 10.6], [-2.96, 3.85, 10.53], [-1.48, 5.04, 11.07], [-2.96, 3.35, 12.47], [-2.96, 1.58, 13.0], [-1.48, 4.57, 13.0], [-0.0, 5.78, 13.53], [-1.48, 4.09, 14.93], [-1.48, 2.31, 15.45], [-2.96, 5.3, 15.45], [-1.48, 0.54, 15.98], [-2.96, 4.82, 17.38], [-2.96, 3.04, 17.91], [-1.48, 0.06, 17.91], [-0.0, 1.27, 18.44], [-1.48, 5.55, 19.84], [-1.48, 3.78, 20.37], [-2.96, 0.79, 20.37], [-1.48, 2.0, 20.9], [-2.96, 0.31, 22.29], [-2.96, 4.51, 22.82], [-1.48, 1.52, 22.82], [-0.01, 2.74, 23.32], [-1.46, 1.02, 24.73], [-1.51, 5.22, 25.26], [-2.95, 2.21, 25.34], [-1.51, 3.45, 25.77], [-2.91, 1.66, 27.21], [-2.95, 5.83, 27.78], [-1.41, 3.05, 27.83], [-0.01, 4.32, 27.93], [-0.0, 1.85, 7.59], [-8.88, 0.08, 8.16], [-7.4, 2.86, 8.18], [-5.92, 4.23, 8.55], [-7.4, 2.61, 10.1], [-7.4, 0.84, 10.6], [-0.0, 3.85, 10.53], [-7.4, 5.04, 11.07], [-8.88, 3.35, 12.47], [0.0, 1.58, 13.0], [-7.4, 4.57, 13.0], [-5.92, 5.78, 13.53], [-7.4, 4.09, 14.93], [-7.4, 2.31, 15.45], [0.0, 5.3, 15.45], [-7.4, 0.54, 15.98], [-8.88, 4.82, 17.38], [0.0, 3.04, 17.91], [-7.4, 0.06, 17.91], [-5.92, 1.27, 18.44], [-7.4, 5.55, 19.84], [-7.4, 3.78, 20.37], [0.0, 0.79, 20.37], [-7.4, 2.0, 20.9], [-8.88, 0.31, 22.29], [0.0, 4.51, 22.82], [-7.4, 1.52, 22.82], [-5.9, 2.74, 23.32], [-7.41, 1.09, 24.72], [-7.39, 5.3, 25.17], [-0.03, 2.3, 25.26], [-7.38, 3.54, 25.65], [-8.81, 1.88, 27.19], [-8.87, 0.09, 27.52], [-7.42, 3.27, 27.56], [-6.1, 4.34, 28.46], [-3.25, 2.81, 48.16], [-1.06, 2.8, 48.4], [-8.38, 4.82, 48.41], [-0.29, 3.8, 46.74], [-1.05, 5.8, 46.57], [-8.42, 1.8, 46.57], [-0.29, 0.83, 44.72], [-1.02, 2.84, 44.79], [-8.4, 4.81, 44.79], [-0.28, 3.81, 42.99], [-6.96, 3.82, 42.99], [-2.49, 3.8, 42.99], [-0.28, 0.82, 41.2], [-1.04, 2.83, 41.2], [-8.41, 4.79, 41.2], [-0.28, 3.81, 39.41], [-6.96, 3.82, 39.41], [-8.41, 1.8, 39.41], [-0.28, 0.82, 37.62], [-1.04, 2.83, 37.62], [-8.41, 4.79, 37.62], [-0.28, 3.81, 35.83], [-6.96, 3.82, 35.83], [-8.41, 1.8, 35.83], [-0.36, 0.87, 34.09], [-1.06, 2.82, 34.1], [-8.32, 4.72, 33.98], [-0.19, 3.92, 32.27], [-6.77, 3.74, 32.05], [-8.56, 1.91, 32.18], [-0.34, 0.77, 30.61], [-1.1, 2.49, 29.68], [-8.45, 4.83, 30.54], [-6.21, 4.8, 48.16], [-4.02, 4.79, 48.4], [-2.46, 0.84, 48.41], [-3.25, 5.8, 46.74], [-4.01, 1.81, 46.57], [-2.5, 3.79, 46.57], [-3.25, 2.82, 44.72], [-3.98, 4.83, 44.79], [-2.48, 0.82, 44.79], [-3.24, 5.8, 42.99], [-1.04, 5.82, 42.99], [-5.45, 5.79, 42.99], [-3.24, 2.81, 41.2], [-4.0, 4.82, 41.2], [-2.49, 0.81, 41.2], [-3.24, 5.8, 39.41], [-1.04, 5.82, 39.41], [-2.49, 3.8, 39.41], [-3.24, 2.81, 37.62], [-4.0, 4.82, 37.62], [-2.49, 0.81, 37.62], [-3.24, 5.8, 35.83], [-1.04, 5.82, 35.83], [-2.49, 3.8, 35.83], [-3.24, 2.78, 34.03], [-3.97, 4.74, 33.99], [-2.57, 0.8, 34.02], [-3.3, 5.71, 32.1], [-1.02, 5.84, 32.38], [-2.28, 3.73, 32.11], [-3.12, 2.73, 30.4], [-4.27, 4.51, 30.69], [-2.43, 0.64, 30.52], [-0.29, 0.82, 48.16], [-6.98, 0.8, 48.4], [-5.42, 2.83, 48.41], [-6.21, 1.81, 46.74], [-6.97, 3.8, 46.57], [-5.46, 5.78, 46.57], [-6.21, 4.81, 44.72], [-6.94, 0.85, 44.79], [-5.44, 2.82, 44.79], [-6.2, 1.82, 42.99], [-4.0, 1.83, 42.99], [-8.41, 1.8, 42.99], [-6.2, 4.81, 41.2], [-6.96, 0.84, 41.2], [-5.45, 2.8, 41.2], [-6.2, 1.82, 39.41], [-4.0, 1.83, 39.41], [-5.45, 5.79, 39.41], [-6.2, 4.81, 37.62], [-6.96, 0.84, 37.62], [-5.45, 2.8, 37.62], [-6.2, 1.82, 35.83], [-4.0, 1.83, 35.83], [-5.45, 5.79, 35.83], [-6.14, 4.78, 34.07], [-7.04, 0.86, 33.99], [-5.49, 2.78, 34.06], [-6.24, 1.76, 32.3], [-4.09, 1.91, 32.14], [-5.47, 5.84, 32.33], [-6.28, 4.99, 30.49], [-6.97, 0.93, 30.49], [-4.65, 2.06, 29.43]], "relaxed_positions_A": [[-5.92, 1.85, 7.59], [-5.92, 0.08, 8.16], [-4.44, 2.86, 8.18], [-2.96, 4.23, 8.55], [-4.44, 2.61, 10.1], [-4.44, 0.84, 10.6], [-5.92, 3.85, 10.53], [-4.44, 5.04, 11.07], [-5.92, 3.35, 12.47], [-5.92, 1.58, 13.0], [-4.44, 4.57, 13.0], [-2.96, 5.78, 13.53], [-4.44, 4.09, 14.93], [-4.44, 2.31, 15.45], [-5.92, 5.3, 15.45], [-4.44, 0.54, 15.98], [-5.92, 4.82, 17.38], [-5.92, 3.04, 17.91], [-4.44, 0.06, 17.91], [-2.96, 1.27, 18.44], [-4.44, 5.55, 19.84], [-4.44, 3.78, 20.37], [-5.92, 0.79, 20.37], [-4.44, 2.0, 20.9], [-5.92, 0.31, 22.29], [-5.92, 4.51, 22.82], [-4.44, 1.52, 22.82], [-2.97, 2.73, 23.37], [-4.45, 1.03, 24.77], [-4.42, 5.24, 25.36], [-5.9, 2.28, 25.25], [-4.44, 3.45, 25.89], [-6.04, 1.88, 27.17], [-6.05, 0.06, 27.64], [-4.44, 2.84, 27.79], [-2.96, 4.02, 28.4], [-2.96, 1.85, 7.59], [-2.96, 0.08, 8.16], [-1.48, 2.86, 8.18], [-8.88, 4.23, 8.55], [-1.48, 2.61, 10.1], [-1.48, 0.84, 10.6], [-2.96, 3.85, 10.53], [-1.48, 5.04, 11.07], [-2.96, 3.35, 12.47], [-2.96, 1.58, 13.0], [-1.48, 4.57, 13.0], [0.0, 5.78, 13.53], [-1.48, 4.09, 14.93], [-1.48, 2.31, 15.45], [-2.96, 5.3, 15.45], [-1.48, 0.54, 15.98], [-2.96, 4.82, 17.38], [-2.96, 3.04, 17.91], [-1.48, 0.06, 17.91], [0.0, 1.27, 18.44], [-1.48, 5.55, 19.84], [-1.48, 3.78, 20.37], [-2.96, 0.79, 20.37], [-1.48, 2.0, 20.9], [-2.96, 0.31, 22.29], [-2.96, 4.51, 22.82], [-1.48, 1.52, 22.82], [-0.01, 2.74, 23.33], [-1.46, 1.02, 24.74], [-1.51, 5.22, 25.25], [-2.95, 2.21, 25.33], [-1.51, 3.45, 25.79], [-2.91, 1.66, 27.23], [-2.95, 5.82, 27.78], [-1.41, 3.07, 27.8], [0.0, 4.32, 27.95], [-0.0, 1.85, 7.59], [-8.88, 0.08, 8.16], [-7.4, 2.86, 8.18], [-5.92, 4.23, 8.55], [-7.4, 2.61, 10.1], [-7.4, 0.84, 10.6], [-0.0, 3.85, 10.53], [-7.4, 5.04, 11.07], [-8.88, 3.35, 12.47], [0.0, 1.58, 13.0], [-7.4, 4.57, 13.0], [-5.92, 5.78, 13.53], [-7.4, 4.09, 14.93], [-7.4, 2.31, 15.45], [0.0, 5.3, 15.45], [-7.4, 0.54, 15.98], [-8.88, 4.82, 17.38], [0.0, 3.04, 17.91], [-7.4, 0.06, 17.91], [-5.92, 1.27, 18.44], [-7.4, 5.55, 19.84], [-7.4, 3.78, 20.37], [0.0, 0.79, 20.37], [-7.4, 2.0, 20.9], [-8.88, 0.31, 22.29], [0.0, 4.51, 22.82], [-7.4, 1.52, 22.82], [-5.9, 2.74, 23.34], [-7.41, 1.09, 24.74], [-7.38, 5.29, 25.17], [-0.02, 2.29, 25.25], [-7.38, 3.53, 25.66], [-8.82, 1.87, 27.21], [-8.86, 0.08, 27.55], [-7.41, 3.24, 27.56], [-6.09, 4.33, 28.46], [-3.25, 2.82, 48.13], [-1.06, 2.81, 48.38], [-8.38, 4.84, 48.38], [-0.29, 3.82, 46.71], [-1.05, 5.81, 46.55], [-8.42, 1.81, 46.55], [-0.29, 0.84, 44.7], [-1.02, 2.86, 44.77], [-8.4, 4.82, 44.76], [-0.28, 3.82, 42.97], [-6.96, 3.84, 42.97], [-2.49, 3.81, 42.97], [-0.28, 0.84, 41.18], [-1.04, 2.84, 41.18], [-8.41, 4.81, 41.18], [-0.28, 3.82, 39.39], [-6.96, 3.84, 39.39], [-8.41, 1.82, 39.39], [-0.28, 0.84, 37.6], [-1.04, 2.84, 37.6], [-8.41, 4.81, 37.6], [-0.28, 3.82, 35.81], [-6.96, 3.84, 35.81], [-8.41, 1.82, 35.81], [-0.36, 0.88, 34.05], [-1.07, 2.82, 34.09], [-8.33, 4.71, 33.96], [-0.2, 3.93, 32.22], [-6.75, 3.77, 32.03], [-8.55, 1.93, 32.18], [-0.34, 0.81, 30.57], [-1.07, 2.54, 29.72], [-8.43, 4.85, 30.53], [-6.21, 4.81, 48.13], [-4.02, 4.8, 48.38], [-2.46, 0.85, 48.38], [-3.25, 5.81, 46.71], [-4.01, 1.82, 46.55], [-2.5, 3.8, 46.55], [-3.25, 2.83, 44.7], [-3.98, 4.85, 44.77], [-2.48, 0.84, 44.76], [-3.24, 5.82, 42.97], [-1.04, 5.83, 42.97], [-5.45, 5.8, 42.97], [-3.24, 2.83, 41.18], [-4.0, 4.83, 41.18], [-2.49, 0.82, 41.18], [-3.24, 5.82, 39.39], [-1.04, 5.83, 39.39], [-2.49, 3.81, 39.39], [-3.24, 2.83, 37.6], [-4.0, 4.83, 37.6], [-2.49, 0.82, 37.6], [-3.24, 5.82, 35.81], [-1.04, 5.83, 35.81], [-2.49, 3.81, 35.81], [-3.23, 2.79, 33.97], [-3.98, 4.75, 33.98], [-2.57, 0.8, 34.0], [-3.3, 5.75, 32.08], [-1.02, 5.86, 32.34], [-2.28, 3.75, 32.11], [-3.11, 2.77, 30.37], [-4.27, 4.55, 30.7], [-2.43, 0.67, 30.51], [-0.29, 0.83, 48.13], [-6.98, 0.82, 48.38], [-5.42, 2.84, 48.38], [-6.21, 1.82, 46.71], [-6.97, 3.82, 46.55], [-5.46, 5.8, 46.55], [-6.21, 4.82, 44.7], [-6.94, 0.86, 44.77], [-5.44, 2.83, 44.76], [-6.2, 1.83, 42.97], [-4.0, 1.84, 42.97], [-8.41, 1.82, 42.97], [-6.2, 4.82, 41.18], [-6.96, 0.85, 41.18], [-5.45, 2.81, 41.18], [-6.2, 1.83, 39.39], [-4.0, 1.84, 39.39], [-5.45, 5.8, 39.39], [-6.2, 4.82, 37.6], [-6.96, 0.85, 37.6], [-5.45, 2.81, 37.6], [-6.2, 1.83, 35.81], [-4.0, 1.84, 35.81], [-5.45, 5.8, 35.81], [-6.14, 4.79, 34.02], [-7.05, 0.86, 33.98], [-5.5, 2.78, 34.05], [-6.24, 1.78, 32.27], [-4.08, 1.94, 32.14], [-5.46, 5.88, 32.32], [-6.27, 5.02, 30.44], [-6.97, 0.96, 30.47], [-4.67, 2.08, 29.46]], "largest_force_eV_per_A": 0.064}, "notes_on_the_results": {"warnings": ["The joined cell has rearranged, moving an atom of O in HfO₂ by 1.4 Å, and another search could end elsewhere.", "The crystals have begun to react or mix, and the values include that. These atoms have lost at least half of their shortest bonds to their own crystal, and are bonded to the other: 1 O of HfO₂ (from Hf to Ga)."]}, "run_times": ["structure search with the learned potential PET-MAD and D3 (207 atoms): 675 s on 16 vCPUs (AMD EPYC).", "r²SCAN+rVV10 potentials and edges of a bulk crystal in our DFT code, 2 runs (3 to 4 atoms): 4 to 7 s each on 16 vCPUs (AMD EPYC, Intel Xeon).", "HSE06 band edges of a bulk crystal in our DFT code, 2 runs (3 to 4 atoms): 8 to 13 s each on 16 vCPUs (Intel Xeon).", "r²SCAN+rVV10 relaxation of a slab in our DFT code, 3 runs (99 to 207 atoms): 91 to 1,022 s each on 16 vCPUs (AMD EPYC).", "r²SCAN+rVV10 single point of a slab in our DFT code, 3 runs (99 to 207 atoms): 124 to 728 s each on 16 vCPUs (AMD EPYC)."]}